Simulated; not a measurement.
{"property": "segregation of a dopant, solute or vacancy to a planar fault", "host": "SiC", "host_structure": "6H", "fault": "single Shockley stacking fault (4,2) on (0 0 0 1)", "guest": "N on a site of C, at a charge of +1", "series": ["Guests on sites of C at the single Shockley stacking fault (4,2) on (0 0 0 1) in 6H-SiC"], "definition": "A segregation energy is that of the cell with the guest at a site, less that with it at the reference, 14.2 Å from the fault's middle. A negative one means that the fault binds the guest. The fault's numbers are Zhdanov's, counted towards the Si face. The cell has a uniform background of opposite charge, and no free carriers. The record is for this charge alone, which needn't be the stable one. The fault is polar: in r²SCAN an electron's potential energy steps by +0 eV across it, as the height rises towards the cation face. So a positive guest lies 0.000 eV higher anywhere below the fault, until free carriers screen the step. Its energies are shifted to count from the crystal on the other side, with the repeated cell's own field taken out. Every method takes r²SCAN's step, so they agree more than they otherwise would. The perfect crystal has three unlike sites, of which two were tried far from the fault, and the reference is the lower, which is hexagonal. Far from the fault the cubic one lies 0.072 eV higher in r²SCAN, and that much of such a site's energy isn't the fault's doing.", "method": "r²SCAN, with plane waves and PAW, in a fixed periodic cell of 288 sites, in which the faults lie 30 Å apart and the guest 10.7 Å from its images. The learned potential PET-MAD, which knows no charge, relaxed 24 starts, with the guest or its neighbours pushed off each site. r²SCAN relaxed every atom, from each ideal site, shaken and without symmetry. The plane waves faded out smoothly about a cutoff of 510 eV, with Gaussian smearing of 0.01 eV, and energies are taken to zero width. The k-mesh was 2×2×1, shifted off Γ. The DFT code's search for lower electronic states ran on each final structure, and included magnetic ones. HSE06 and PBEsol repeated the main sites as single points on r²SCAN's structures, at 480 and 480 eV. The structures were scaled by 1.000 for PBEsol, which brings the pure host to that functional's own volume. There is no spin–orbit coupling, and no vibration or temperature. Neighbours are listed out to 2.30 Å, or to 1.22 times the nearest one's distance if that is more.", "known_errors": "No segregation energy has been checked against a measurement. Wider or longer cells moved ten guests' energies by 0.003 eV (3%) on average, and at most by 0.019. A search with about three times the starts, and harder shakes, changed one of 32 cases drawn at random by over 0.01 eV: an interstitial H, by 0.08. None of those guests had a lone pair.", "segregation_energy_on_the_site_nearest_the_fault's_middle_eV": {"r2SCAN": 0.113, "HSE06": 0.116, "PBEsol": 0.111}, "agreement": "The methods agree on the sign. They span 0.005, or 4% of their mean size.", "lowest_site_near_the_fault": {"height_ang": -4.09, "segregation_energy_eV": {"r2SCAN": 0.017, "HSE06": 0.017, "PBEsol": 0.016}}, "sites": [{"height_ang": 0.94, "segregation_energy_eV": {"r2SCAN": 0.113, "HSE06": 0.116, "PBEsol": 0.111}, "r2SCAN": {"without_the_guest": {"stacking": "cubic", "neighbours_ang": "4 Si at 1.886", "bader_charge_e": -2.89}, "neighbours_ang": "3 Si at 1.909, 1 Si at 1.915", "move_off_the_site_ang": 0.0, "bader_charge_e": -2.38, "gap_on_a_mesh_that_misses_the_band_edges_eV": 2.09}}, {"height_ang": -1.58, "segregation_energy_eV": {"r2SCAN": 0.051, "HSE06": 0.053, "PBEsol": 0.048}, "r2SCAN": {"without_the_guest": {"stacking": "cubic", "neighbours_ang": "4 Si at 1.886", "bader_charge_e": -2.89}, "neighbours_ang": "3 Si at 1.908, 1 Si at 1.917", "move_off_the_site_ang": 0.0, "bader_charge_e": -2.38, "gap_on_a_mesh_that_misses_the_band_edges_eV": 2.03}}, {"height_ang": 3.46, "segregation_energy_eV": {"r2SCAN": 0.043}, "r2SCAN": {"without_the_guest": {"stacking": "hexagonal", "neighbours_ang": "3 Si at 1.884, 1 Si at 1.894", "bader_charge_e": -2.89}, "neighbours_ang": "3 Si at 1.908, 1 Si at 1.917", "move_off_the_site_ang": 0.0, "bader_charge_e": -2.38, "gap_on_a_mesh_that_misses_the_band_edges_eV": 2.28}}, {"height_ang": -4.09, "segregation_energy_eV": {"r2SCAN": 0.017, "HSE06": 0.017, "PBEsol": 0.016}, "r2SCAN": {"without_the_guest": {"stacking": "cubic", "neighbours_ang": "4 Si at 1.886", "bader_charge_e": -2.89}, "neighbours_ang": "3 Si at 1.909, 1 Si at 1.917", "move_off_the_site_ang": 0.0, "bader_charge_e": -2.38, "gap_on_a_mesh_that_misses_the_band_edges_eV": 2.07}}, {"height_ang": 13.53, "segregation_energy_eV": {"r2SCAN": 0.072}, "r2SCAN": {"without_the_guest": {"stacking": "cubic", "neighbours_ang": "4 Si at 1.886", "bader_charge_e": -2.89}, "neighbours_ang": "3 Si at 1.909, 1 Si at 1.916", "move_off_the_site_ang": 0.0, "bader_charge_e": -2.38, "gap_on_a_mesh_that_misses_the_band_edges_eV": 2.27}}, {"height_ang": -14.16, "role": "the reference", "stands_at_eV": 0.0, "r2SCAN": {"without_the_guest": {"stacking": "hexagonal", "neighbours_ang": "3 Si at 1.884, 1 Si at 1.894", "bader_charge_e": -2.89}, "neighbours_ang": "3 Si at 1.908, 1 Si at 1.917", "move_off_the_site_ang": 0.0, "bader_charge_e": -2.38, "gap_on_a_mesh_that_misses_the_band_edges_eV": 2.4}}], "clean_fault_r2SCAN": {"energy_mJ_per_m2": 2.3, "expansion_along_the_normal_ang": 0.0, "volume_for_each_site_ang3": 10.33}, "perfect_crystal_r2SCAN": {"space_group": "P6_3mc (186)", "unstrained_cell_to_which_the_indices_refer": {"a_ang": 3.079, "b_ang": 3.079, "c_ang": 15.107, "alpha": 90.0, "beta": 90.0, "gamma": 120.0}, "bulk_modulus_at_fixed_shape_and_sites_GPa": 227, "unstrained_gap_eV": 2.4}, "structures_r2SCAN": {"about": "The atoms are those nearest the guest, in Å from it, with z along the fault's normal.", "cell_ang": [[9.236, -5.332, 0.0], [0.0, 10.664, 0.0], [-1.539, -0.889, 30.214]], "at_a_height_of_0.94_ang": ["N 0.000 0.000 0.000", "Si 1.557 0.899 0.641", "Si 0.000 -1.798 0.641", "Si -1.557 0.899 0.641", "Si 0.000 0.000 -1.915", "C 1.532 -0.885 -2.496", "C 1.527 2.651 -0.003", "C 3.060 -0.003 -0.003", "C -1.533 -0.885 -2.496", "C -1.533 -2.648 -0.003", "C 1.533 -2.649 -0.003", "C 0.000 1.770 -2.496", "C -3.060 -0.003 -0.003", "C -1.527 2.651 -0.003", "C 1.528 0.882 2.511", "C 0.000 -1.765 2.511", "C -1.529 0.882 2.511", "Si 0.000 0.000 3.164"], "at_the_reference": ["N 0.000 0.000 0.000", "Si -1.559 -0.900 0.634", "Si 0.000 1.800 0.634", "Si 1.559 -0.900 0.634", "Si 0.000 0.000 -1.917", "C -1.526 -0.881 2.499", "C 1.527 -0.881 2.499", "C 0.000 1.763 2.499", "C 1.535 2.648 0.000", "C 3.061 0.005 0.000", "C -1.526 -2.653 0.000", "C 1.526 -2.653 0.000", "C -3.061 0.005 0.000", "C -1.535 2.648 0.000", "C -1.533 -0.885 -2.502", "C 1.533 -0.885 -2.501", "C 0.000 1.770 -2.502"]}, "run_times": ["r²SCAN relaxation of the perfect crystal, in the DFT code (12 atoms): 18 s on 8 vCPUs (AMD EPYC).", "r²SCAN relaxation of a fault, with single points of it and of the perfect crystal, in the DFT code, 2 runs (24 to 36 atoms): 71 to 81 s each on 16 vCPUs (AMD EPYC, Intel Xeon 6975P-C).", "a search of a guest's sites and forms on the learned potential PET-MAD (288 atoms): 326 s on 16 vCPUs (AMD EPYC).", "r²SCAN runs of the wide cell without a guest, in the DFT code, 2 runs (288 atoms): 22 to 174 s each on 16 vCPUs (AMD EPYC 9755, Intel Xeon).", "r²SCAN relaxation and single point of a guest at one site, in the DFT code, 6 runs (288 atoms): 248 to 454 s each on 16 vCPUs (AMD EPYC, Intel Xeon, Intel Xeon 6975P-C).", "HSE06 single points on r²SCAN's structures, in the DFT code (288 atoms): 70 s on one H100.", "PBEsol search for the perfect crystal's volume, in the DFT code (12 atoms): 4 s on 8 vCPUs (AMD EPYC).", "PBEsol single points on r²SCAN's structures, in the DFT code, 4 runs (288 atoms): 156 to 228 s each on 16 vCPUs (AMD EPYC 9755, Intel Xeon 6975P-C)."]}